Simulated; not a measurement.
{"formula": "Ba3As2O6", "space_group": "P-1", "property": "orbital make-up of the electronic states", "method": {"name": "r²SCAN, with Löwdin's projections of the states", "program": "our DFT code", "known_error": "In our tests on 61 crystals, our DFT code and VASP agreed within 0.05 eV on a centre and 1 point on a share nine times in ten, but another choice of orbitals often changes a share by 10 to 60% of itself, and typically moves a centre by 0.1 eV, or by 0.3 for an early metal's d and 0.7 for a metal's p."}, "notes": ["Our DFT code projects the states on free atoms' orbitals, made orthogonal by Löwdin's method, and our own script averages over energy, so counts and shares are approximate.", "A shell's centre is the mean energy of the middle 80% of its filled states, over all its element's atoms, and its marks are the means around their 10% and 90% points. Its count includes its share of the bonds, so a formally empty shell has one too.", "What a shell has below the lowest energy that is counted, as in the 2s bands of N, O and F, is left out, so its count can be short.", "Energies are from the valence-band top, and states are counted down to −12 eV, or −17 for Ba 5p and As 4s. A shell may have gaps between its marks, so its centre is a mean and needn't be a level. Weight in a distant band can pull a mark far out, and the centre too.", "The shares of the highest filled and the lowest empty state are means over any states that are degenerate with them. Those within 0.3 eV can differ, since a flatter band nearby can outweigh that state.", "The rest of the states lies in shells that aren't named, such as most elements' outer s, or in no orbital, as between the atoms. Most metals' empty p shells aren't projected on, so their neighbours' counts and shares take in part of that weight.", "The empty d shell of Ba is projected on for the shares, and not for the counts.", "The d shell of Ba is wide enough to take in part of the neighbours' states, so its weight in the filled states can be too high.", "These states are calculated without spin–orbit coupling, which would split Ba 5p.", "The remaining notes are on the crystal's structure and ground state.", "The gap in r²SCAN is typically 20 to 30% too narrow, by our tests."], "values": {"filled_shells": {"Ba 5p": {"electrons_per_atom": 5.9, "centre_eV": -11.51, "lower_mark_eV": -11.9, "upper_mark_eV": -10.4}, "As 4s": {"electrons_per_atom": 1.2, "centre_eV": -6.96, "lower_mark_eV": -9.5, "upper_mark_eV": -0.4}, "As 4p": {"electrons_per_atom": 1.8, "centre_eV": -3.65, "lower_mark_eV": -5.2, "upper_mark_eV": -0.5}, "O 2p": {"electrons_per_atom": 5.2, "centre_eV": -2.61, "lower_mark_eV": -5.6, "upper_mark_eV": -1.1}}, "shares_within_0.3_eV_of_the_valence_band_top_percent": {"O 2p": 56, "As 4p": 20, "As 4s": 14, "Ba 5d": 6, "the rest": 5}, "shares_within_0.3_eV_of_the_conduction_band_bottom_percent": {"Ba 5d": 43, "As 4p": 24, "O 2p": 13, "As 4s": 1, "the rest": 19}, "shares_of_the_highest_filled_state_percent": {"O 2p": 57, "As 4p": 19, "As 4s": 14, "Ba 5d": 5, "the rest": 4}, "shares_of_the_lowest_empty_state_percent": {"Ba 5d": 41, "As 4p": 24, "O 2p": 13, "As 4s": 1, "the rest": 21}}, "structure": {"cell": {"a": 5.894, "b": 9.458, "c": 12.13, "alpha": 104.24, "beta": 90.29, "gamma": 107.35}, "sites": [["Ba", "1a", 0, 0, 0], ["Ba", "2i", 0.1362, 0.2803, 0.7954], ["Ba", "2i", 0.2296, 0.3894, 0.2065], ["Ba", "2i", 0.3932, 0.7867, 0.4595], ["Ba", "2i", 0.4888, 0.9705, 0.8018], ["As", "2i", 0.0387, 0.0838, 0.3677], ["As", "2i", 0.2394, 0.5003, 0.5978], ["As", "2i", 0.3231, 0.6663, 0.9966], ["O", "2i", 0.0148, 0.5651, 0.3288], ["O", "2i", 0.0338, 0.0842, 0.2195], ["O", "2i", 0.0851, 0.7451, 1.0012], ["O", "2i", 0.2111, 0.9576, 0.3575], ["O", "2i", 0.2559, 0.0374, 0.6384], ["O", "2i", 0.373, 0.6777, 0.1415], ["O", "2i", 0.3673, 0.6942, 0.6757], ["O", "2i", 0.4212, 0.414, 0.6571], ["O", "2i", 0.4363, 0.1752, 0.0189]], "relaxed_in": "r²SCAN", "starting_structure": "a guess, made by putting other elements into another crystal's structure, and relaxing or resizing it with learned potentials"}, "ground_state": {"method": "r²SCAN", "program": "our DFT code", "energy_above_hull_meV_per_atom": 0, "magnetic_order": "none"}, "notes_on_the_results": {"notes": ["The highest energy at which Ba 5p holds most of the states is −11.12 eV, and the next band begins 2.20 eV above that."]}, "run_times": {"this_property": ["Our DFT code, r²SCAN single point with density of states, 2 runs (33 atoms, 45 k-points, 350-point k-mesh for the density of states): 2.8 to 3.3 min each on 16 vCPUs (AMD EPYC).", "Of these, the runs added for the analysis of the shells (methods run: r²SCAN) used 52 vCPU-minutes.", "Of these, the runs added for the analysis of the band edges (methods run: r²SCAN) used 45 vCPU-minutes.", "A calculation may also rest on runs that weren't added for it."]}}